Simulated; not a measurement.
{"reaction": "Al(C2H5)Cl2 + Zn(C2H5)2 → Al(C2H5)2Cl + Zn(C2H5)Cl", "what": "Exchange of ligands in the gas: Cl on Al changes places with C2H5 on the Zn of Zn(C2H5)2.", "about": "One reaction of two uncharged molecules in the gas. The first is a precursor for atomic layer or chemical vapour deposition, a fragment of one or the product of its earlier exchanges, and the other a co-reactant, etchant, by-product or radical that it may meet. Such reactions run where doses overlap, and are only analogues of those on a surface. The reaction was listed by rule, so the same pair may react faster in another way, and its molecules may never have been made. Each is taken as a monomer, though some, such as BH3 and many of Al's, dimerise. Formulas show which atoms are joined, and no multiple bonds.", "method": {"program": "PySCF 2.15.1, in Gaussian basis sets with density fitting. Elements beyond Kr have scalar-relativistic core potentials, and lighter ones no relativity.", "search": "The learned potential OrbMol-v2 searched each molecule's shapes, conformers and spins. It sought the path from random guesses with the bonds half made, and by drawing the free molecules together, and followed each saddle down on both sides. Isomers of one complex are taken to interconvert freely.", "structures": "The lowest few forms of each molecule and the lowest path's saddles were relaxed in ωB97X-D3(BJ), in def2-TZVP with def2-SVP on C and H. So were that path's intermediates, and the reactants' complex and the deepest one where the potential binds them by over 34 kJ/mol, in one whole spin. That functional also gave the harmonic vibrations (by finite differences), the dipoles, the Mayer bond orders and the Hirshfeld charges, whose free atoms are spherical, spin-restricted Hartree–Fock ones.", "energies": "Single points on those structures in def2-TZVPD, with no counterpoise correction. ωB97M-V is the main method, and each molecule has the spin that is lowest in it. Open shells are unrestricted, and so is a singlet saddle, pair's complex or molecule with a partly filled d shell, where ωB97X-D3(BJ) finds that lower. Those states were tested for stability only in that functional, from which the others start. The d⁰ molecules of Cr, Ru and Os were tested too, unless a doubt says otherwise, but are taken as open shells only where all four functionals prefer that by 8 kJ/mol or more, since exact exchange favours it. Other singlet molecules are restricted and untested. r²SCAN has no exact exchange, and usually puts barriers too low. Spin–orbit coupling is left out, but for the levels of free O, OH and halogen atoms, which are from separate first-order PBE0 runs in our DFT code.", "CCSD(T)": "On restricted Hartree–Fock orbitals with a frozen core, in def2-TZVPP, plus MP2's change on going to def2-QZVPP. It isn't extrapolated to a complete basis. Transition metals' outer s and p shells, and the d shells of Ga to Br and In to I, are correlated in these valence bases with no counterpoise correction, which overbinds their saddles and complexes (by up to 26 kJ/mol, or 39%, in a few tests in MP2).", "thermal_terms": "Ideal gases at 1 bar, of rigid rotors with unscaled harmonic vibrations, each in one conformer. The entropy of modes under about 100 cm⁻¹ is damped by Grimme's formula. All the methods share these terms.", "rates": "Transition-state theory from the free reactants over each saddle, with Eckart's tunnelling. That is in series with their meeting, as hard spheres 5 Å across, and with the products' parting, by detailed balance with such a meeting (or for a single product, with its falling apart at kT/h). They're forward rates, in the limit of high pressure, with any complex in a steady state. An error of 10 kJ/mol changes one eightfold at 300 °C. The shared entropies' error can be tenfold too, and isn't in the spread."}, "known_errors": ["Against measurements on small molecules, ωB97M-V missed three of our five marks. Its reaction enthalpies are off by 7 kJ/mol on average (8%) in 27 cases with no transition metal, which passed, and by 20 (24%) in 14 with one, which missed. Its 16 rates of abstraction are off threefold on average, which passed. Its 12 other rates are off twentyfold, and their changes between like cases by 106%, which missed. The worst are its only two of transition metals: Ti(NMe2)4 with NH3 is ten million times too slow, for no known reason, and Fe(CO)4 with H2, which changes spin, 20,000 times too fast. Its 20 activation energies are off by 7 kJ/mol (42%), which missed. In that order CCSD(T), which lacks that Ti case, is off by 6%, 16%, elevenfold, eightfold and 21%. Four more cases have no calculated rate. Nearly all the rates are of silanes and germanes, and none is of Mo, W, Ru, Rh or Ir, nor of an exchange between centres, a silylation, an addition to an oxo or a transfer of O.", "In 47 random cases with a rate, most of them small, a separate search from other random starts gave one over ten times higher in 1 (2%), by 300,000 times, and over ten times lower in 2.", "DFT refines only the potential's lowest saddle for a stage, unless that fails. "], "molecules": {"Al(C2H5)Cl2": {"spin": "singlet", "reacting_bonds": ["Al–Cl 2.09 Å, order 1.20"], "charges_e": ["Al +0.55"], "dipole_D": 2.18, "symmetry_number": 1}, "Zn(C2H5)2": {"spin": "singlet", "reacting_bonds": ["Zn–C 1.96 Å, order 0.97"], "charges_e": ["Zn +0.48"], "dipole_D": 0.13, "symmetry_number": 2}, "Al(C2H5)2Cl": {"spin": "singlet", "reacting_bonds": ["Al–C 1.95 Å, order 1.06"], "charges_e": ["Al +0.56"], "dipole_D": 2.16, "symmetry_number": 2}, "Zn(C2H5)Cl": {"spin": "singlet", "reacting_bonds": ["Zn–Cl 2.11 Å, order 1.02"], "charges_e": ["Zn +0.50"], "dipole_D": 2.61, "symmetry_number": 1}}, "reaction_enthalpy_at_298_K_kJ_mol": {"ωB97M-V": -5.9, "PW6B95-D3(BJ)": -6.8, "PBE0-D3(BJ)": -6.6, "r²SCAN-D4": -2.8, "CCSD(T)": 1.0, "range": "7.8 kJ/mol, of values near zero", "signs": "too near zero to tell"}, "of_which_zero_point_kJ_mol": 0.3, "reaction_entropy_at_298_K_J_mol_K": -10.6, "ωB97M-V_reaction_free_energy_at_1_bar_kJ_mol": {"100 °C": -1.9, "200 °C": -0.8, "300 °C": 0.4, "400 °C": 1.5}, "paths": [{"whole_spin": "singlet", "tries": 100, "path": "The lowest found. A lower one may exist.", "stages": [{"no_barrier": "On the potential the free reactants can fall together into the products' complex with no barrier. ωB97X-D3(BJ) single points at 24 places on that approach, from +3 to -141 kJ/mol over those molecules in their lowest spins, show none over 4 kJ/mol, though one between two of them wouldn't show, and that functional and basis tend to bind more than ωB97M-V does."}], "lowest_complexes_found": [{"what": "the products' complex", "enthalpy_over_the_free_reactants_at_298_K_kJ_mol": {"ωB97M-V": -116.9, "PW6B95-D3(BJ)": -122.5, "PBE0-D3(BJ)": -119.0, "r²SCAN-D4": -116.2, "range": "6.3 kJ/mol, 5% of their mean size", "signs": "agree"}, "entropy_at_298_K_J_mol_K": -186.9, "parting": ["Al–Cl 2.30 Å, order 0.60", "Zn–C 3.65 Å, order 0.00"], "forming": ["Al–C 1.96 Å, order 1.05", "Zn–Cl 2.33 Å, order 0.57"], "other_bonds_between_the_two": ["Cl–Zn 2.35 Å, order 0.54"], "charge_on_the_first_reactants_atoms_e": -0.08}, {"what": "the reactants' complex", "enthalpy_over_the_free_reactants_at_298_K_kJ_mol": {"ωB97M-V": -29.6, "PW6B95-D3(BJ)": -30.8, "PBE0-D3(BJ)": -29.8, "r²SCAN-D4": -28.9, "range": "1.9 kJ/mol, 6% of their mean size", "signs": "agree"}, "entropy_at_298_K_J_mol_K": -182.8, "parting": ["Al–Cl 2.14 Å, order 1.03", "Zn–C 1.98 Å, order 0.90"], "forming": ["Al–C 3.08 Å, order 0.03", "Zn–Cl 2.82 Å, order 0.14"], "other_bonds_between_the_two": ["Al–C 2.55 Å, order 0.22", "Al–H 2.03 Å, order 0.13"], "charge_on_the_first_reactants_atoms_e": -0.08}]}], "rates": {"no_saddle": "The methods enter only by the reaction's free energy, so their agreement says nothing of the rate's error.", "°C": [100, 200, 300, 400], "log10_rate_constant_cm3_per_molecule_and_s": {"ωB97M-V": [-9.7, -9.8, -9.8, -9.8], "PW6B95-D3(BJ)": [-9.7, -9.7, -9.7, -9.8], "PBE0-D3(BJ)": [-9.7, -9.7, -9.7, -9.8], "r²SCAN-D4": [-9.9, -10.0, -10.0, -9.9], "CCSD(T)": [-10.3, -10.3, -10.2, -10.2], "range": [0.6, 0.6, 0.5, 0.4]}, "ωB97M-V_log10_chance_per_collision": [-0.2, -0.3, -0.3, -0.4], "ωB97M-V_limited_at_300_°C_by": "the products' parting, so this is only a ceiling, and the need to line up can make the real rate far lower"}, "run_times": ["search over shapes, conformers and spins, with the learned potential OrbMol-v2, 4 runs (9 to 16 atoms): 19 to 55 s each on 4 vCPUs (AMD EPYC).", "ωB97X-D3(BJ) relaxations and vibrations, and single points in four functionals, in PySCF, 3 runs (10 to 16 atoms): 275 to 462 s each on 8 vCPUs (AMD EPYC).", "ωB97X-D3(BJ) relaxations and vibrations, and single points in four functionals, in PySCF (9 atoms): 205 s on 4 vCPUs (AMD EPYC).", "search for a reaction's path, with the learned potential OrbMol-v2 (25 atoms): 564 s on 16 vCPUs (Intel Xeon).", "ωB97X-D3(BJ) single points along a path, in PySCF (25 atoms): 516 s on 16 vCPUs (AMD EPYC).", "ωB97X-D3(BJ) relaxation of a complex, its vibrations, and single points in four functionals, in PySCF, 2 runs (25 atoms): 2,949 to 2,985 s each on 16 vCPUs (AMD EPYC, Intel Xeon).", "CCSD(T) in a triple-zeta basis, and MP2 in that and a quadruple-zeta one, in PySCF, 2 runs (9 to 10 atoms): 237 to 350 s each on 8 vCPUs (AMD EPYC).", "CCSD(T) in a triple-zeta basis, and MP2 in that and a quadruple-zeta one, in PySCF, 2 runs (15 to 16 atoms): 795 to 1,568 s each on 16 vCPUs (AMD EPYC)."]}